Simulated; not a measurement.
{"series": "Reactions of ZnCl2 in the gas: insertion at Zn–Cl", "what_changes": "the other molecule", "about": "These values are gathered from the members' own records, and the series may have further members that aren't given here. A pair of members is compared in the methods that have both. The methods disagree on it if two put it in opposite orders, each by more than any stated margin, and it's otherwise too close to tell if one is within that margin. Signs are counted likewise. A percentage is null where the mean size is within the margin. Agreement between methods doesn't show that they're right.", "quantities": [{"quantity": "the reaction's enthalpy at 298 K, in kJ/mol", "methods_and_checks": ["Single points in def2-TZVPD in PySCF, on ωB97X-D3(BJ) structures (or in a few cases ωB97X-V's) that the learned potential OrbMol-v2 proposed, with harmonic thermal terms. Each is one reaction of free molecules in the gas, which was listed by rule, and the pair may react faster in another way. Against measurements on small molecules, ωB97M-V missed three of our five marks. Its reaction enthalpies are off by 7 kJ/mol on average (8%) in 27 cases with no transition metal, which passed, and by 20 (24%) in 14 with one, which missed. Its 16 rates of abstraction are off threefold on average, which passed. Its 12 other rates are off twentyfold, and their changes between like cases by 106%, which missed. The worst are its only two of transition metals: Ti(NMe2)4 with NH3 is ten million times too slow, for no known reason, and Fe(CO)4 with H2, which changes spin, 20,000 times too fast. Its 20 activation energies are off by 7 kJ/mol (42%), which missed. In that order CCSD(T), which lacks that Ti case, is off by 6%, 16%, elevenfold, eightfold and 21%. Four more cases have no calculated rate. Nearly all the rates are of silanes and germanes, and none is of Mo, W, Ru, Rh or Ir, nor of an exchange between centres, a silylation, an addition to an oxo or a transfer of O."], "members": [{"member": "ZnCl2 + SiCl2 → Zn(SiCl3)Cl", "note": "Its own record has doubts.", "ωB97M-V": -135.8, "PW6B95-D3(BJ)": -142.2, "PBE0-D3(BJ)": -156.6, "r²SCAN-D4": -159.0}, {"member": "ZnCl2 + SiF2 → Zn(SiClF2)Cl", "note": "Its own record has doubts.", "ωB97M-V": -129.0, "PW6B95-D3(BJ)": -138.0, "PBE0-D3(BJ)": -151.8, "r²SCAN-D4": -159.9}, {"member": "ZnCl2 + SiH2 → Zn(SiH2Cl)Cl", "note": "Its own record has doubts.", "ωB97M-V": -220.4, "PW6B95-D3(BJ)": -231.4, "PBE0-D3(BJ)": -242.6, "r²SCAN-D4": -248.3}], "agreement": {"margin": 4.0, "all methods": {"on_each_member's_sign": {"agree": 3, "disagree": 0}, "on_each_pair's_order": {"agree": 2, "disagree": 0, "too_close_to_tell": 1}}, "PW6B95-D3(BJ) against ωB97M-V": {"on_each_member's_sign": {"agree": 3, "disagree": 0}, "on_each_pair's_order": {"agree": 3, "disagree": 0}, "mean_difference": -8.8, "mean_absolute_difference_as_percent_of_the_mean_size": 5.4, "mean_absolute_difference_in_changes_between_members_as_percent_of_their_mean_size": 5.0}, "PBE0-D3(BJ) against ωB97M-V": {"on_each_member's_sign": {"agree": 3, "disagree": 0}, "on_each_pair's_order": {"agree": 3, "disagree": 0}, "mean_difference": -21.9, "mean_absolute_difference_as_percent_of_the_mean_size": 13.6, "mean_absolute_difference_in_changes_between_members_as_percent_of_their_mean_size": 2.2}, "r²SCAN-D4 against ωB97M-V": {"on_each_member's_sign": {"agree": 3, "disagree": 0}, "on_each_pair's_order": {"agree": 2, "disagree": 0, "too_close_to_tell": 1}, "mean_difference": -27.3, "mean_absolute_difference_as_percent_of_the_mean_size": 16.9, "mean_absolute_difference_in_changes_between_members_as_percent_of_their_mean_size": 8.4}}}]}